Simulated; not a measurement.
{"formula": "Ba4Bi2O9", "space_group": "P-1", "property": "surface energy and band edges", "of": {"face": "(1 0 -2)", "termination": "half a plane of Ba, with Ba2O at 0.11 Å, 2 O at 0.22 Å and O at 1.68 Å beneath it as cut"}, "method": {"name": "r²SCAN on a slab", "program": "dft"}, "notes": ["The cut leaves half of one plane on each side, and a face that ends in a whole plane can have very different values.", "The slab is bare and stoichiometric. A learned potential (PET-OMat) chose its cut and starting positions, from which r²SCAN relaxed it, with its middle held.", "The values leave out spin–orbit coupling.", "The remaining notes are on the crystal's structure and ground state.", "The gap in r²SCAN is typically 20 to 30% too narrow, by our tests."], "caution": "Some of these results are doubtful; see the notes after them.", "structure": {"cell": {"a": 6.242, "b": 8.797, "c": 11.012, "alpha": 113.94, "beta": 105.86, "gamma": 90.93}, "sites": [["Ba", "2i", 0.151, 0.3879, 0.3097], ["Ba", "2i", 0.1507, 0.9104, 0.3111], ["Ba", "2i", 0.3263, 0.3265, 0.6594], ["Ba", "2i", 0.4948, 0.7435, 0.9952], ["Bi", "1a", 0, 0, 0], ["Bi", "1c", 0, 0.5, 0], ["Bi", "2i", 0.3484, 0.8445, 0.6771], ["O", "2i", 0.0547, 0.7604, 1.0048], ["O", "2i", 0.0675, 0.8115, 0.5141], ["O", "2i", 0.1261, 0.9347, 0.8263], ["O", "2i", 0.2238, 0.425, 0.8883], ["O", "2i", 0.2553, 0.5732, 0.1871], ["O", "2i", 0.2858, 0.6229, 0.687], ["O", "2i", 0.3267, 0.112, 0.1364], ["O", "2i", 0.4318, 0.2324, 0.4375], ["O", "2i", 0.4349, 0.0906, 0.7291]], "relaxed_in": "r²SCAN", "starting_structure": "a guess, made by putting other elements into another crystal's structure, and relaxing or resizing it with learned potentials", "slab": {"atoms": 150, "thickness_A": 22.3, "surface_cell": {"a": 8.8, "b": 14.04, "gamma": 72.9}}}, "values": {"surface_energy_J_per_m2": null, "ionisation_energy_eV": null, "electron_affinity_eV": null}, "ground_state": {"method": "r²SCAN", "program": "dft", "energy_above_hull_meV_per_atom": 0, "magnetic_order": "none"}, "notes_on_the_results": {"notes": ["More than 3.5 Å below the face, neighbouring atoms move 1.2 Å against each other as the slab relaxes, so it may no longer be a piece of this crystal. So its figures are unreliable, and none is given as a value.", "The cut breaks 15.2 Ba–O (2.52 to 3.31 Å) and 1.7 Bi–O (2.34 Å) bonds per nm², besides 8.5 Ba–O (3.45 to 3.73 Å) contacts, for the two new faces together."], "on_the_method": {"known_error": "None applies, since it gives no value."}}, "run_times": {"this_property": ["The learned potential PET-OMat, first guess at the structure, which DFT may not use (30 atoms): 12 s on 4 vCPUs (AMD EPYC).", "The learned potential PET-OMat, screening and relaxations of candidate slabs, 3 runs (at most 128 atoms): from 2.1 min (1 face) to 19 min (19 faces) on 16 vCPUs, summing to 24 min.", "r²SCAN single point, 20 runs: from 12 s (30 atoms, 32 k-points) to 13 min (150 atoms, 28 k-points, cell with vacuum) on 16 vCPUs (AMD EPYC), summing to 54 min.", "r²SCAN relaxation in a fixed cell, 9 runs (cell with vacuum): from 43 s (90 atoms, 3 k-points, 6 steps) to 7.8 min (180 atoms, 12 k-points, 8 steps) on 16 vCPUs (AMD EPYC), summing to 27 min.", "r²SCAN single point with band energies, 5 runs: from 13 s (30 atoms, 45 k-points, bands at 1 k-point) to 13 min (180 atoms, 25 k-points, bands at 14 k-points, cell with vacuum) on 16 vCPUs (AMD EPYC), summing to 31 min.", "r²SCAN single point with band energies (30 atoms, 16 k-points, bands at 1 k-point): 24 s on 4 vCPUs (AMD EPYC).", "HSE06 single point with band energies (30 atoms, 20 k-points, bands at 1 k-point): 31 s on 32 vCPUs (AMD EPYC).", "HSE06 single point (90 atoms, 4 k-points, cell with vacuum): 3.8 min on 16 vCPUs (AMD EPYC).", "Together these used 37 vCPU-hours.", "These runs were for 5 cuts of its faces together."]}}